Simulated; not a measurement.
{"series": "Adsorption of oxidants on amorphous HfO₂ with 6.7 OH per nm²", "what_changes": "the oxidant", "about": "These values are gathered from the members' own records, and the series may have further members that aren't given here. A pair of members is compared in the methods that have both. The methods disagree on it if two put it in opposite orders, each by more than any stated margin, and it's otherwise too close to tell if one is within that margin. Signs are counted likewise. A percentage is null where the mean size is within the margin. Agreement between methods doesn't show that they're right.", "quantities": [{"quantity": "adsorption energy, in eV", "methods_and_checks": ["Plane-wave PAW DFT, with one adsorbate in a periodic slab's cell. A learned potential proposed the poses, r²SCAN+rVV10 relaxed the best, and the other functionals took its lowest structure, which they relaxed again on metals and left as it was elsewhere, so another form may be lower in them. Each value is for the lowest structure found in which the adsorbate stays whole, counted from the clean slab and the free adsorbate, and is negative for binding. A member that reacted in every start, or in effect in its lowest structure, is missing. Reactions weren't searched for and no barrier was calculated, so a member with no remark on a lower product may be only metastable too. Members can also differ in their cell, as each one's coverage shows, and unlike surfaces in their slab's thickness and in how fully they're ended."], "members": [{"member": "H2O", "note": "0.8 per nm²; O bonded to the surface's Hf at 2.33 Å, hydrogen-bonded, reaching below the outermost atoms; its class is unchecked against measurements", "r²SCAN+rVV10": -0.96, "rev-vdW-DF2": -0.8, "RPBE-D3": -0.66, "HSE06-D3": -0.85, "ωB97M-V": -0.9}, {"member": "H2O2", "note": "0.8 per nm²; O bonded to the surface's Hf at 2.38 Å, hydrogen-bonded, reaching below the outermost atoms; its class is unchecked against measurements", "r²SCAN+rVV10": -1.34, "rev-vdW-DF2": -1.16, "RPBE-D3": -0.97, "HSE06-D3": -1.18, "ωB97M-V": -1.22}, {"member": "O2", "note": "0.8 per nm²; O partly bonded to the surface's Hf at 2.95 Å, reaching below the outermost atoms; its class is unchecked against measurements", "r²SCAN+rVV10": -0.28, "rev-vdW-DF2": -0.2, "RPBE-D3": -0.16, "HSE06-D3": -0.21, "ωB97M-V": -0.27}, {"member": "O3", "note": "0.8 per nm²; O bonded to the surface's Hf at 2.31 Å, reaching below the outermost atoms; its class is unchecked against measurements; its own record has a doubt", "r²SCAN+rVV10": -0.91, "rev-vdW-DF2": -0.73, "RPBE-D3": -0.39, "HSE06-D3": -0.28}, {"member": "N2O", "note": "0.8 per nm²; N bonded to the surface's Hf at 2.83 Å, reaching below the outermost atoms; its class is unchecked against measurements", "r²SCAN+rVV10": -0.48, "rev-vdW-DF2": -0.35, "RPBE-D3": -0.34, "HSE06-D3": -0.44, "ωB97M-V": -0.48}, {"member": "CO2", "note": "0.8 per nm²; hydrogen-bonded, reaching below the outermost atoms; the search also met a lower product of a reaction, at -0.62 eV in r²SCAN+rVV10; its class is unchecked against measurements", "r²SCAN+rVV10": -0.49, "rev-vdW-DF2": -0.37, "RPBE-D3": -0.39, "HSE06-D3": -0.48, "ωB97M-V": -0.51}], "agreement": {"margin": 0.05, "all methods": {"on_each_member's_sign": {"agree": 6, "disagree": 0}, "on_each_pair's_order": {"agree": 11, "disagree": 2, "too_close_to_tell": 2}}, "rev-vdW-DF2 against r²SCAN+rVV10": {"on_each_member's_sign": {"agree": 6, "disagree": 0}, "on_each_pair's_order": {"agree": 13, "disagree": 0, "too_close_to_tell": 2}, "mean_difference": 0.142, "mean_absolute_difference_as_percent_of_the_mean_size": 19.1, "mean_absolute_difference_in_changes_between_members_as_percent_of_their_mean_size": 9.9}, "RPBE-D3 against r²SCAN+rVV10": {"on_each_member's_sign": {"agree": 6, "disagree": 0}, "on_each_pair's_order": {"agree": 11, "disagree": 0, "too_close_to_tell": 4}, "mean_difference": 0.258, "mean_absolute_difference_as_percent_of_the_mean_size": 34.8, "mean_absolute_difference_in_changes_between_members_as_percent_of_their_mean_size": 42.0}, "HSE06-D3 against r²SCAN+rVV10": {"on_each_member's_sign": {"agree": 6, "disagree": 0}, "on_each_pair's_order": {"agree": 11, "disagree": 2, "too_close_to_tell": 2}, "mean_difference": 0.17, "mean_absolute_difference_as_percent_of_the_mean_size": 22.9, "mean_absolute_difference_in_changes_between_members_as_percent_of_their_mean_size": 48.9}, "ωB97M-V against r²SCAN+rVV10": {"on_each_member's_sign": {"agree": 5, "disagree": 0}, "on_each_pair's_order": {"agree": 9, "disagree": 0, "too_close_to_tell": 1}, "mean_difference": 0.034, "mean_absolute_difference_as_percent_of_the_mean_size": 5.9, "mean_absolute_difference_in_changes_between_members_as_percent_of_their_mean_size": 13.1}}}]}